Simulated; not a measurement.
{"formula": "Na3YF7", "space_group": "Cm", "property": "plasma frequency and Fermi velocity", "method": {"name": "r²SCAN", "program": "The DFT code and BoltzTraP2 26.3.1", "known_error": "In our tests on 28 metals, its plasma frequencies missed the measured ones by 13% in the median and were mostly too high, most of all in the magnets Fe and FeSn, at 1.7 and 2.6 times the measured."}, "notes": ["These are the figures of the magnetic order that is given, and can change much with that order.", "The remaining notes are on the crystal's structure and ground state.", "r²SCAN can give a metal moments that are too large, or that the real one lacks, and can choose the wrong order."], "caution": "Some of these results are doubtful; see the notes after them.", "values": {"plasma_frequency_eV": null, "rms_fermi_velocity_1e5_m_per_s": null, "resistivity_times_mean_free_path_1e-16_ohm_m2": null, "spin_polarisation_of_current_percent": null}, "structure": {"cell": {"a": 8.12, "b": 7.847, "c": 6.205, "beta": 130.63}, "sites": [["Na", "2a", 0, 0, 0], ["Na", "4b", 0.0036, 0.278, 0.5675], ["Y", "2a", 0.5662, 0, 1.128], ["F", "2a", -0.0997, 0, 0.5261], ["F", "2a", 0.363, 0, 0.2388], ["F", "2a", 0.6762, 0, 0.8888], ["F", "4b", 0.1191, 0.2327, 0.3015], ["F", "4b", 0.3659, 0.2115, 0.8109]], "relaxed_in": "r²SCAN", "starting_structure": "a guess, made by putting other elements into another crystal's structure, and relaxing or resizing it with learned potentials"}, "ground_state": {"method": "r²SCAN", "program": "dft", "energy_above_hull_meV_per_atom": 74, "magnetic_order": "ferromagnetic", "kind_of_order_is_decided_in_this_method": false}, "notes_on_the_results": {"notes": ["The sums over the Fermi surface are at 300 K, without spin–orbit coupling. The plasma frequency is Drude's, unscreened. All electrons are taken to have one mean free path λ, which isn't calculated. Correlations that make electrons heavier are left out. The figures below failed a check, so they are only a guide, and aren't given as values.", "The plasma frequency is 2.05 eV normal to the ab plane, 0.14 along b and 0.11 along a, with a root mean square of 1.19. The root-mean-square velocity is 2.95 × 10⁵ m/s.", "The resistivity times λ is 39.4 × 10⁻¹⁶ Ω m² normal to the ab plane, 3600 along b and 5200 along a, with a harmonic mean of 116. A product of over 999 isn't given as a value, since it is only rough, and the k-mesh's noise can make it far too low.", "The mean plasma frequency is 0.00 eV for the majority spin and 1.19 eV for the minority spin, which add in squares. In these sums the two spins have 0.00 and 0.08 states per eV and atom. With one relaxation time, the current's spin polarisation is 100%, in favour of the minority spin.", "These figures aren't settled: between the two densest k-meshes that were used, the lowest, the middle and the highest plasma frequency differ by 0.03, 0.05 and 0.30 eV, and their root mean square by 15%.", "A plasma frequency under 0.2 eV may be mostly the k-mesh's noise.", "These figures fail our check of the slopes at some points, where the interpolated ones are about 14% too shallow.", "The remaining notes are on the crystal's structure and ground state.", "The crystal's relaxation moved far from the starting structure.", "The magnetic order is undecided, since the lowest states are too close to rank with confidence.", "The crystal's carriers and moments are those of holes in its anions' p bands. A functional without exact exchange spreads such holes too far, and so can a hybrid on the same symmetric structure. A real crystal would probably trap them, on single anions or in bonds between two, and not be a magnetic metal."]}, "run_times": {"this_property": ["r²SCAN single point with band energies, 22 runs (11 atoms, 588 k-points, spin-polarised): from 30 s (bands at 792 k-points) to 2.2 min (bands at 512 k-points) on 16 vCPUs, summing to 25 min.", "BoltzTraP2, band interpolation and Boltzmann transport, 4 runs (11 atoms, 2 bands): from 3 s (150 irreducible k-points) to 31 s (2,783 irreducible k-points) on 4 vCPUs (Intel Xeon), summing to 42 s.", "BoltzTraP2, band interpolation and Boltzmann transport (11 atoms, 2 bands, 7,922 irreducible k-points): 2.5 min on 32 vCPUs (AMD EPYC).", "Together these used 8.1 vCPU-hours."]}}